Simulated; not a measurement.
{"subject": "Diffusion of S in place of Al, with one Al vacancy, along the Σ3 (111)[1-10] symmetric tilt boundary of IrAl (CsCl type)", "series": ["Vacancies, alone or with a guest, diffusing along the Σ3 (111)[1-10] symmetric tilt boundary of IrAl (CsCl type), in which the moving element changes", "Diffusion of S in place of Al, with one Al vacancy, along grain boundaries of IrAl (CsCl type), in which the boundary changes"], "method": "Plane-wave PAW r²SCAN, at a cutoff of 570 eV, with no spin–orbit coupling, zero-point energy, tunnelling or entropy. The periodic cell has 128 sites and one defect, 8.5 Å from its images. Its size is fixed, as are the atoms at its second boundary, 14.5 Å away. The perfect crystal's cell has 128 sites, and meshes that are about as dense. The perfect crystal's lowest form was also relaxed in r²SCAN in a cell of 432 sites. That changes its lowest energy by -0.10 eV in r²SCAN, and the segregation energies count from there. PBEsol and RPBE take r²SCAN's change. The perfect crystal's barriers are still the smaller cell's. A learned potential proposed the defect's forms and the hops between them, some of several atoms at once, within about 4.5 Å of the boundary. An optimiser of ours then relaxed on r²SCAN's forces the forms that might be lowest, and the forms and saddles of the lowest routes, aiming at 0.03 eV/Å, on 6 k-points and with a Gaussian smearing of 0.25 eV. Those runs had no spin. Hops in which atoms pass from site to site in a ring round the cell, or that take an antisite about half its width from the rest of the defect, were left out. Each relaxed hop was traced from end to end, in steps that move no atom by more than about 1 Å, so a short one may have no points but its ends and its top. No frequencies were calculated. Each energy is a single point on 32 k-points, with a search for lower electronic states, extrapolated from a smearing of 0.15 eV. There the program solves a few k-points and interpolates to the rest, and the search's trials take a coarser mesh. The other methods are such single points on r²SCAN's deciding structures, on 32 k-points, scaled to their own volume of IrAl: PBEsol (330 eV, lengths × 0.9984) and RPBE (330 eV, lengths × 1.0128). Lengths, charges and moments are r²SCAN's. A route is a chain of hops that carries S on without end, at least partly along the named direction, and its migration barrier is its highest point over that defect's lowest form. A guest and its vacancy or extra atom travel together, within about half the cell's width, so routes on which they part are left out. Of the host's atoms only Al was sent from site to site, so forms and routes with antisites weren't sought, though any that turned up count. They could raise or lower the barrier. Each migration barrier counts from the lowest state in its own cell, so where the boundary binds the mover it can have a higher one than the crystal and still carry more.", "known_errors": "In random cases without a gap, a second search, twice as hard and on another potential, changed the easiest direction's value by 0.03 eV on average (2% of the mean value), and by over 0.1 eV in 4 of 32, and the other direction's by 0.02 eV on average (1% of the mean value), and by over 0.1 eV in 3 of 32. In tests, mostly of metals' grain boundaries, a new search in a cell of about twice the area changed the easiest direction's value by 0.15 eV on average (8% of the mean value), and by over 0.1 eV in 7 of 12, and the other direction's by 0.13 eV on average (6% of the mean value), and by over 0.1 eV in 3 of 11. One ordered boundary or interface at 0 K isn't a real one, which is more disordered and has many routes. Perfect IrAl is barely stable against vacancies, and in r²SCAN slightly unstable. ", "lab_check": "Too few measurements could be compared to pass or fail our migration barriers in conducting compounds. The mean error of r²SCAN was 1.56 eV for 3 loosely measured activation energies of guests in films of TiN (205% of their size, with all of ours too high). Such measurements disagree widely, and a film may have open gaps between its grains.", "clean_boundary": {"method": "r²SCAN", "crystal": "CsCl type", "sigma": 3, "disorientation_deg": 60.0, "energy_J_m2": 1.556, "excess_volume_A": 0.63, "work_of_separation_J_m2": 3.53, "roomiest_hole_radius_A": 2.11, "roomiest_hole_radius_in_the_bulk_A": 1.67, "repeat_in_coincidence_cells": 1, "found_by": "A search of 949 trials on interatomic potentials, ranked by the learned PET-MAD, varied the grains' slide, the boundary's number of atoms and its repeat, at the crystal's composition. r²SCAN relaxed the lowest candidates, and this is the lowest of those that ended soundly, or the simplest that ties with it."}, "in_the_perfect_crystal": [{"defect": "S in place of Al, with one Al vacancy", "searched": {"PET-MAD": {"starts": 20, "forms": 4, "paths": 5}, "r²SCAN": {"forms": 2, "paths": 2}}, "forms": [{"form": "A", "S": {"neighbours_A": {"Ir": [2.3, 2.3, 2.3, 2.3]}, "next_atom_beyond_those_A": 3.06, "Voronoi_volume_A3": 14.8, "from_the_nearest_Al_site_A": 0.66, "Bader_charge_e": -0.29}, "emptiest_Al_site_before_it_was_emptied": {"neighbours_A": {"Ir": [2.59, 2.59, 2.59, 2.59, 2.59, 2.59, 2.59, 2.59], "Al": [2.99, 2.99, 2.99, 2.99, 2.99, 2.99]}, "next_atom_beyond_those_A": 4.23, "Voronoi_volume_A3": 13.4}, "nearest_atom_to_that_site_now_A": 2.33, "S_to_that_A": 2.33, "over_the_lowest_form_eV": {"r²SCAN": 0.0}}, {"form": "B", "S": {"neighbours_A": {"Ir": [2.33, 2.33, 2.4, 2.4, 2.88, 2.88], "Al": [2.64]}, "next_atom_beyond_those_A": 2.96, "Voronoi_volume_A3": 13.5, "from_the_nearest_Al_site_A": 0.46, "Bader_charge_e": -0.36}, "emptiest_Al_site_before_it_was_emptied": {"neighbours_A": {"Ir": [2.59, 2.59, 2.59, 2.59, 2.59, 2.59, 2.59, 2.59], "Al": [2.99, 2.99, 2.99, 2.99, 2.99, 2.99]}, "next_atom_beyond_those_A": 4.23, "Voronoi_volume_A3": 13.4}, "nearest_atom_to_that_site_now_A": 2.6, "S_to_that_A": 3.88, "over_the_lowest_form_eV": {"r²SCAN": 0.79}}], "main_hops": [{"hop": 1, "between_forms": ["A", "A"], "atoms_that_move_A": [["S", 1.67]], "S_at_the_top": {"neighbours_A": {"Ir": [2.22, 2.22, 2.33, 2.33]}, "next_atom_beyond_those_A": 3.06, "Voronoi_volume_A3": 16.9, "Bader_charge_e": -0.49}, "top_over_its_two_ends_eV": {"r²SCAN": [0.52, 0.52]}, "top_over_the_lowest_form_eV": {"r²SCAN": 0.52}}, {"hop": 2, "between_forms": ["A", "B"], "atoms_that_move_A": [["Al", 2.89]], "Al_at_the_top": {"neighbours_A": {"Ir": [2.34, 2.34, 2.36, 2.36], "S": [2.43]}, "next_atom_beyond_those_A": 3.27, "Voronoi_volume_A3": 16.8, "Bader_charge_e": 2.23}, "top_over_its_two_ends_eV": {"r²SCAN": [2.1, 1.31]}, "top_over_the_lowest_form_eV": {"r²SCAN": 2.1}}], "lowest_route_in_any_direction": {"hops_in_a_repeat": 5, "repeat_A": 2.99, "highest_hop": 2, "migration_barrier_eV": {"r²SCAN": 2.1, "PBEsol": 2.14, "RPBE": 1.9}}}], "at_the_boundary": [{"defect": "S in place of Al, with one Al vacancy", "searched": {"PET-MAD": {"starts": 47, "forms": 30, "paths": 157}, "r²SCAN": {"forms": 5, "paths": 4, "further_tops_looked_at": 5}}, "forms": [{"form": "A", "S": {"height_A": 0.77, "neighbours_A": {"Ir": [2.33, 2.33, 2.37]}, "next_atom_beyond_those_A": 2.73, "Voronoi_volume_A3": 17.4, "from_the_nearest_Al_site_A": 1.24, "Bader_charge_e": -0.52}, "emptiest_Al_site_before_it_was_emptied": {"height_A": 0.0, "neighbours_A": {"Ir": [2.76, 2.76, 2.76, 2.76, 2.76, 2.76, 2.97, 2.97], "Al": [3.13, 3.13, 3.13, 3.13, 3.13, 3.13]}, "next_atom_beyond_those_A": 4.23, "Voronoi_volume_A3": 17.4}, "nearest_atom_to_that_site_now_A": 2.26, "S_to_that_A": 2.26, "over_the_lowest_form_eV": {"r²SCAN": 0.0}}, {"form": "B", "S": {"height_A": 0.42, "neighbours_A": {"Ir": [2.35, 2.35]}, "next_atom_beyond_those_A": 2.65, "Voronoi_volume_A3": 19.2, "from_the_nearest_Al_site_A": 0.82, "Bader_charge_e": -0.41}, "emptiest_Al_site_before_it_was_emptied": {"height_A": 1.96, "neighbours_A": {"Ir": [2.53, 2.53, 2.53, 2.65, 2.65, 2.65, 2.7], "Al": [3.05, 3.05, 3.05, 3.13, 3.13, 3.13]}, "next_atom_beyond_those_A": 3.92, "Voronoi_volume_A3": 15.2}, "nearest_atom_to_that_site_now_A": 2.32, "S_to_that_A": 2.32, "over_the_lowest_form_eV": {"r²SCAN": 0.33}}, {"form": "C", "S": {"height_A": 0.0, "neighbours_A": {"Ir": [2.46, 2.46, 2.57, 2.57], "Al": [2.61, 2.61]}, "next_atom_beyond_those_A": 3.13, "Voronoi_volume_A3": 17.3, "from_the_nearest_Al_site_A": 0.83, "Bader_charge_e": -0.68}, "emptiest_Al_site_before_it_was_emptied": {"height_A": 0.0, "neighbours_A": {"Ir": [2.76, 2.76, 2.76, 2.76, 2.76, 2.76, 2.97, 2.97], "Al": [3.13, 3.13, 3.13, 3.13, 3.13, 3.13]}, "next_atom_beyond_those_A": 4.23, "Voronoi_volume_A3": 17.4}, "nearest_atom_to_that_site_now_A": 2.73, "S_to_that_A": 3.57, "over_the_lowest_form_eV": {"r²SCAN": 0.47}}, {"form": "D", "S": {"height_A": 0.44, "neighbours_A": {"Ir": [2.39, 2.4, 2.4, 2.63]}, "next_atom_beyond_those_A": 2.98, "Voronoi_volume_A3": 16.8, "from_the_nearest_Al_site_A": 0.44, "Bader_charge_e": -0.3}, "emptiest_Al_site_before_it_was_emptied": {"height_A": 1.96, "neighbours_A": {"Ir": [2.53, 2.53, 2.53, 2.65, 2.65, 2.65, 2.7], "Al": [3.05, 3.05, 3.05, 3.13, 3.13, 3.13]}, "next_atom_beyond_those_A": 3.92, "Voronoi_volume_A3": 15.2}, "nearest_atom_to_that_site_now_A": 2.6, "S_to_that_A": 5.09, "over_the_lowest_form_eV": {"r²SCAN": 1.02}}], "main_hops": [{"hop": 1, "between_forms": ["B", "C"], "atoms_that_move_A": [["Al", 3.02], ["S", 1.37]], "S_at_the_top": {"height_A": 0.05, "neighbours_A": {"Ir": [2.46, 2.48, 2.52, 2.55], "Al": [2.57, 2.61]}, "next_atom_beyond_those_A": 3.11, "Voronoi_volume_A3": 17.3, "Bader_charge_e": -0.72}, "top_over_its_two_ends_eV": {"r²SCAN": [0.79, 0.65]}, "top_over_the_lowest_form_eV": {"r²SCAN": 1.12}}, {"hop": 2, "between_forms": ["D", "C"], "atoms_that_move_A": [["Al", 2.91], ["S", 0.93]], "S_at_the_top": {"height_A": 0.36, "neighbours_A": {"Ir": [2.31, 2.43, 2.5, 2.51, 2.74], "Al": [2.9, 2.91]}, "next_atom_beyond_those_A": 3.24, "Voronoi_volume_A3": 16.5, "Bader_charge_e": -0.37}, "top_over_its_two_ends_eV": {"r²SCAN": [0.17, 0.73]}, "top_over_the_lowest_form_eV": {"r²SCAN": 1.2}}], "lowest_route_along_[1-10]": {"hops_in_a_repeat": 8, "repeat_A": {"[1-10]": 2.12, "[11-2]": 3.67}, "highest_hop": 2, "migration_barrier_eV": {"r²SCAN": 1.2, "PBEsol": 1.16, "RPBE": 1.07}}, "lowest_route_along_[11-2]": {"hops_in_a_repeat": 8, "repeat_A": {"[1-10]": 2.12, "[11-2]": 3.67}, "highest_hop": 2, "migration_barrier_eV": {"r²SCAN": 1.2, "PBEsol": 1.16, "RPBE": 1.07}}}], "result": {"in the perfect crystal": {"migration_barrier_eV": {"r²SCAN": 2.1, "PBEsol": 2.14, "RPBE": 1.9}}, "with_the_segregation_energy_counted": {"about": "That difference plus the segregation energy is the change in the activation energy of the flux that this defect carries, while it's dilute and in equilibrium with the perfect crystal. A strongly bound one soon fills its sites, and then gains less. Another defect may carry more."}, "log10_rates": {"about": "The common logarithm of (kT/h) exp(−E/kT), per second, with that migration barrier as E. The prefactor is assumed, and entropies and correlation are left out, so it may be off by a few powers of ten. It's for a defect that is already there.", "at_100_C": {"easiest direction": {"r²SCAN": -3.3, "PBEsol": -2.8, "RPBE": -1.6, "spread": 1.7}, "perfect crystal": {"r²SCAN": -15.5, "PBEsol": -16.0, "RPBE": -12.8, "spread": 3.2}}, "at_400_C": {"easiest direction": {"r²SCAN": 4.2, "PBEsol": 4.5, "RPBE": 5.1}, "perfect crystal": {"r²SCAN": -2.6, "PBEsol": -2.9, "RPBE": -1.1, "spread": 1.8}}}}, "structures": {"of": "S in place of Al, with one Al vacancy, at the boundary, relaxed in r²SCAN", "cell_A": [[8.4672, 0.0, 0.0], [4.2336, 7.3328, 0.0], [0.0, 0.0, 28.9184]], "boundary_at_z_A": 14.46, "symbols": "Ir Ir Ir Ir Ir Ir Ir Ir Al Al Al Al Al Al Al Al Al Al Al Al Ir Ir Ir Ir Ir Ir Ir Ir Ir Ir Ir Ir Ir Ir Ir Ir Ir Ir Ir Ir Ir Ir Ir Ir Ir Ir Ir Ir Ir Ir Ir Ir Ir Ir Ir Ir Ir Ir Ir Ir Ir Ir Ir Ir Ir Ir Ir Ir Ir Ir Ir Ir Ir Ir Ir Ir Al Al Al Al Al Al Al Al Al Al Al Al Al Al Al Al Al Al Al Al Al Al Al Al Al Al Al Al Al Al Al Al Al Al Al Al Al Al Al Al Al Al Al Al Al Al Al Al Al Al S", "lowest_form_A": [[3.18, 3.06, 1.29], [3.18, 3.06, 27.63], [5.29, 6.72, 1.29], [5.29, 6.72, 27.63], [7.41, 3.06, 1.29], [7.41, 3.06, 27.63], [9.53, 6.72, 1.29], [9.53, 6.72, 27.63], [3.18, 0.61, 0.0], [1.06, 1.83, 1.96], [1.06, 1.83, 26.96], [5.29, 4.28, 0.0], [3.18, 5.5, 1.96], [3.18, 5.5, 26.96], [7.41, 0.61, 0.0], [5.29, 1.83, 1.96], [5.29, 1.83, 26.96], [9.53, 4.28, 0.0], [7.41, 5.5, 1.96], [7.41, 5.5, 26.96], [3.19, 0.62, 2.97], [1.09, 1.85, 4.67], [3.23, 3.09, 6.38], [3.25, 0.65, 8.08], [1.14, 1.88, 9.77], [3.28, 3.12, 11.47], [3.19, 0.72, 13.12], [3.08, 0.48, 15.72], [3.09, 3.01, 17.41], [0.98, 1.79, 19.11], [3.11, 0.57, 20.83], [3.13, 3.03, 22.53], [1.03, 1.82, 24.25], [3.16, 0.6, 25.94], [5.31, 4.29, 2.97], [3.21, 5.52, 4.66], [5.34, 6.75, 6.38], [5.36, 4.32, 8.1], [3.24, 5.56, 9.82], [5.4, 6.76, 11.47], [5.4, 4.34, 13.22], [5.21, 4.23, 15.74], [5.19, 6.67, 17.41], [3.1, 5.46, 19.11], [5.23, 4.24, 20.83], [5.24, 6.69, 22.54], [3.14, 5.48, 24.25], [5.28, 4.27, 25.95], [7.43, 0.62, 2.97], [5.33, 1.86, 4.66], [7.46, 3.09, 6.38], [7.47, 0.64, 8.08], [5.38, 1.86, 9.82], [7.5, 3.12, 11.47], [7.81, 0.84, 13.14], [7.24, 0.52, 15.75], [7.32, 2.99, 17.41], [5.22, 1.79, 19.11], [7.35, 0.57, 20.83], [7.36, 3.03, 22.54], [5.26, 1.82, 24.25], [7.39, 0.6, 25.94], [9.54, 4.29, 2.97], [7.44, 5.52, 4.66], [9.58, 6.75, 6.38], [9.6, 4.33, 8.08], [7.51, 5.56, 9.81], [9.65, 6.79, 11.65], [9.62, 4.24, 13.12], [9.36, 4.26, 15.72], [9.43, 6.67, 17.43], [7.33, 5.45, 19.11], [9.46, 4.24, 20.83], [9.48, 6.69, 22.54], [7.38, 5.48, 24.25], [9.51, 4.27, 25.94], [3.2, 3.07, 3.79], [3.22, 0.64, 5.5], [1.12, 1.87, 7.25], [3.25, 3.1, 8.99], [3.25, 0.68, 10.66], [0.98, 1.79, 16.4], [3.08, 0.56, 18.22], [3.1, 3.01, 19.93], [1.0, 1.8, 21.68], [3.14, 0.59, 23.42], [3.15, 3.04, 25.13], [5.32, 6.74, 3.79], [5.33, 4.3, 5.5], [3.23, 5.54, 7.24], [5.37, 6.77, 8.98], [5.38, 4.33, 10.7], [3.28, 5.56, 12.51], [5.15, 6.6, 14.6], [3.06, 5.41, 16.36], [5.21, 4.23, 18.24], [5.22, 6.68, 19.94], [3.12, 5.47, 21.68], [5.25, 4.25, 23.42], [5.27, 6.71, 25.13], [7.44, 3.07, 3.79], [7.45, 0.64, 5.5], [5.35, 1.87, 7.24], [7.49, 3.1, 8.98], [7.52, 0.68, 10.69], [5.4, 1.89, 12.51], [7.23, 2.99, 14.6], [5.15, 1.78, 16.36], [7.32, 0.56, 18.23], [7.34, 3.01, 19.94], [5.24, 1.8, 21.68], [7.37, 0.59, 23.42], [7.38, 3.04, 25.13], [9.55, 6.74, 3.79], [9.57, 4.3, 5.5], [7.47, 5.54, 7.24], [9.6, 6.77, 9.02], [9.62, 4.31, 10.66], [7.49, 5.55, 12.5], [9.48, 6.7, 14.42], [7.31, 5.44, 16.42], [9.44, 4.22, 18.22], [9.45, 6.68, 19.94], [7.35, 5.47, 21.68], [9.49, 4.25, 23.42], [9.5, 6.71, 25.13], [1.34, 1.99, 13.69]], "top_of_the_easiest_route_A": [[3.18, 3.06, 1.29], [3.18, 3.06, 27.63], [5.29, 6.72, 1.29], [5.29, 6.72, 27.63], [7.41, 3.06, 1.29], [7.41, 3.06, 27.63], [9.53, 6.72, 1.29], [9.53, 6.72, 27.63], [3.18, 0.61, 0.0], [1.06, 1.83, 1.96], [1.06, 1.83, 26.96], [5.29, 4.28, 0.0], [3.18, 5.5, 1.96], [3.18, 5.5, 26.96], [7.41, 0.61, 0.0], [5.29, 1.83, 1.96], [5.29, 1.83, 26.96], [9.53, 4.28, 0.0], [7.41, 5.5, 1.96], [7.41, 5.5, 26.96], [3.16, 0.62, 2.97], [1.02, 1.86, 4.66], [3.12, 3.09, 6.36], [3.1, 0.66, 8.07], [0.96, 1.88, 9.78], [3.06, 3.13, 11.38], [3.08, 0.96, 13.2], [3.29, 0.39, 15.72], [3.29, 2.99, 17.46], [1.15, 1.78, 19.14], [3.25, 0.57, 20.84], [3.23, 3.02, 22.54], [1.1, 1.81, 24.26], [3.19, 0.6, 25.95], [5.27, 4.29, 2.97], [3.14, 5.52, 4.66], [5.24, 6.76, 6.37], [5.22, 4.32, 8.07], [3.09, 5.57, 9.78], [5.2, 6.78, 11.55], [4.94, 4.19, 13.2], [5.54, 4.3, 15.72], [5.39, 6.67, 17.45], [3.27, 5.45, 19.14], [5.37, 4.24, 20.84], [5.35, 6.69, 22.55], [3.21, 5.48, 24.26], [5.31, 4.27, 25.95], [7.39, 0.62, 2.97], [5.26, 1.86, 4.66], [7.36, 3.09, 6.38], [7.34, 0.66, 8.08], [5.2, 1.89, 9.77], [7.3, 3.14, 11.52], [7.27, 0.7, 13.25], [7.44, 0.6, 15.72], [7.52, 2.98, 17.43], [5.39, 1.78, 19.12], [7.48, 0.57, 20.85], [7.46, 3.03, 22.55], [5.33, 1.81, 24.26], [7.43, 0.6, 25.95], [9.51, 4.29, 2.96], [7.37, 5.52, 4.66], [9.47, 6.75, 6.38], [9.46, 4.32, 8.07], [7.32, 5.56, 9.8], [9.4, 6.79, 11.52], [9.45, 4.32, 13.1], [9.75, 4.15, 15.79], [9.65, 6.66, 17.43], [7.5, 5.45, 19.13], [9.6, 4.24, 20.85], [9.58, 6.69, 22.55], [7.44, 5.48, 24.26], [9.54, 4.27, 25.95], [3.15, 3.07, 3.78], [3.13, 0.64, 5.49], [0.99, 1.87, 7.22], [3.1, 3.1, 8.93], [3.08, 0.64, 10.7], [0.89, 1.86, 12.42], [1.17, 1.71, 16.42], [3.28, 0.56, 18.23], [3.26, 3.01, 19.95], [1.12, 1.8, 21.69], [3.22, 0.59, 23.43], [3.2, 3.04, 25.14], [5.27, 6.74, 3.79], [5.25, 4.31, 5.49], [3.11, 5.54, 7.22], [5.22, 6.77, 8.98], [5.22, 4.35, 10.7], [3.07, 5.64, 12.42], [6.37, 6.1, 13.96], [3.35, 5.47, 16.42], [5.39, 4.21, 18.24], [5.37, 6.68, 19.95], [3.24, 5.46, 21.69], [5.34, 4.25, 23.43], [5.32, 6.71, 25.14], [7.38, 3.07, 3.79], [7.36, 0.64, 5.5], [5.23, 1.87, 7.22], [7.32, 3.11, 8.98], [7.3, 0.68, 10.7], [5.26, 1.86, 12.38], [7.48, 3.15, 14.4], [5.33, 1.81, 16.35], [7.52, 0.55, 18.25], [7.49, 3.01, 19.95], [5.36, 1.8, 21.68], [7.45, 0.59, 23.43], [7.44, 3.04, 25.14], [9.5, 6.74, 3.79], [9.48, 4.31, 5.48], [7.34, 5.54, 7.25], [9.44, 6.78, 8.98], [9.4, 4.36, 10.65], [9.49, 6.63, 14.4], [7.6, 5.39, 16.47], [9.63, 4.22, 18.26], [9.61, 6.68, 19.95], [7.47, 5.46, 21.69], [9.57, 4.25, 23.43], [9.55, 6.71, 25.13], [2.79, 3.29, 14.1]]}, "run_times": ["search for forms and paths on the learned potential PET-MAD (127 atoms): 879 s on 16 vCPUs (Intel Xeon).", "r²SCAN relaxations of forms, paths and saddles in the DFT code, 17 runs (127 atoms): 258 to 3,434 s each on 8 vCPUs (AMD EPYC, Intel Xeon).", "search for forms and paths on the learned potential PET-MAD, 10 runs (127 atoms): 3 to 163 s each on 8 vCPUs (AMD EPYC, Intel Xeon).", "r²SCAN single point, with a search for lower electronic states, in the DFT code, 13 runs (127 to 432 atoms): 38 to 109 s each on one H100.", "PBEsol stresses of the perfect crystal, for its lattice, in the DFT code (2 atoms): 8 s on 16 vCPUs (AMD EPYC).", "PBEsol single point, with a search for lower electronic states, in the DFT code, 4 runs (127 atoms): 17 to 34 s each on one H100.", "RPBE stresses of the perfect crystal, for its lattice, in the DFT code (2 atoms): 8 s on 16 vCPUs (AMD EPYC).", "RPBE single point, with a search for lower electronic states, in the DFT code, 4 runs (127 atoms): 19 to 24 s each on one H100.", "r²SCAN single point, with a search for lower electronic states, in the DFT code (128 atoms): 44 s on one H200.", "PBEsol single point, with a search for lower electronic states, in the DFT code (128 atoms): 16 s on one H200.", "RPBE single point, with a search for lower electronic states, in the DFT code (128 atoms): 17 s on one H200.", "r²SCAN single point, with a search for lower electronic states, in the DFT code (128 atoms): 322 s on 16 vCPUs (AMD EPYC).", "PBEsol single point, with a search for lower electronic states, in the DFT code (128 atoms): 93 s on 16 vCPUs (AMD EPYC).", "RPBE single point, with a search for lower electronic states, in the DFT code (128 atoms): 83 s on 16 vCPUs (AMD EPYC).", "r²SCAN relaxation (127 atoms): 83 s on 8 vCPUs (AMD EPYC).", "r²SCAN relaxation (431 atoms): 26 s on one H100."]}